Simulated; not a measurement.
{"formula": "Ra2CaWO6", "space_group": "Fm-3m", "property": "band gap", "method": {"name": "HSE06, without phonons or spin–orbit coupling, but for the values that name the coupling", "program": "dft"}, "notes": ["The change that spin–orbit coupling makes to the gap is from HSE06 made self-consistent with it.", "The remaining notes are on the crystal's structure and ground state.", "Nearly all the compounds of Ra from which the hull is built are copies of like elements' compounds, so a missing competing phase is likelier than usual."], "structure": {"cell": {"a": 8.503}, "sites": [["Ra", "8c", 0.25, 0.25, 0.25], ["Ca", "4a", 0, 0, 0], ["W", "4b", 0.5, 0.5, 0.5], ["O", "24e", 0.2728, 0, 0]], "relaxed_in": "r²SCAN", "starting_structure": "a guess, made by putting other elements into another crystal's structure, with its cell estimated from like compounds, by learned potentials and a fit to DFT's volumes"}, "values": {"band_gap_eV": 4.27, "gap_type": "indirect, but nearly direct", "valence_top_at": "Γ", "conduction_bottom_at": "X", "least_direct_gap_eV": 4.29, "least_direct_gap_at": "X", "band_gap_with_spin_orbit_eV": 4.25, "least_direct_gap_with_spin_orbit_eV": 4.28}, "ground_state": {"method": "r²SCAN", "program": "dft", "energy_above_hull_meV_per_atom": 0, "band_gap_eV": 3.27, "band_gap_with_spin_orbit_eV": 3.26, "magnetic_order": "none"}, "notes_on_the_results": {"on_the_method": {"known_error": "In our tests on 35 oxides of early transition metals to which it gave over 4 eV, HSE06's gap was always wider than the measured one, mostly an edge of absorption, by 1.0 eV on average."}}, "run_times": {"this_property": ["HSE06 single point with band energies, 2 runs (10 atoms, 3×3×3 k-mesh): 6 s (bands at 1 k-point) and 12 s (bands at 3 k-points) on 16 vCPUs (Intel Xeon).", "HSE06+SOC single point with band energies (10 atoms, 3×3×3 k-mesh, bands at 1 k-point): 1.8 min on 32 vCPUs (Intel Xeon).", "Together these used 61 vCPU-minutes."]}}